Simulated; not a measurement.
{"formula": "Fr8CmO6", "space_group": "P-1", "property": "orbital make-up of the electronic states", "method": {"name": "r²SCAN+rVV10, with Löwdin's projections of the states", "program": "our DFT code", "known_error": "In our tests on 61 crystals, our DFT code and VASP agreed within 0.05 eV on a centre and 1 point on a share nine times in ten, but another choice of orbitals often changes a share by 10 to 60% of itself, and typically moves a centre by 0.1 eV, or by 0.3 for an early metal's d and 0.7 for a metal's p."}, "notes": ["Our DFT code projects the states on free atoms' orbitals, made orthogonal by Löwdin's method, and our own script averages over energy, so counts and shares are approximate.", "A shell's centre is the mean energy of the middle 80% of its filled states, over all its element's atoms, and its marks are the means around their 10% and 90% points. Its count includes its share of the bonds, so a formally empty shell has one too.", "What a shell has below the lowest energy that is counted, as in the 2s bands of N, O and F, is left out, so its count can be short.", "Energies are from the valence-band top, and states are counted down to −12 eV. A shell may have gaps between its marks, so its centre is a mean and needn't be a level. Weight in a distant band can pull a mark far out, and the centre too.", "In reality the 5f states of Cm are much changed by spin–orbit coupling and by correlation, which are left out, so their figures are only a rough guide.", "The shares of the highest filled and the lowest empty state are means over any states that are degenerate with them. Those within 0.3 eV can differ, since a flatter band nearby can outweigh that state.", "The rest of the states lies in shells that aren't named, such as most elements' outer s, or in no orbital, as between the atoms. At the lowest empty state it is so large that the named shells are a poor description. Most metals' empty p shells aren't projected on, so their neighbours' counts and shares take in part of that weight.", "The d shell of Cm is wide enough to take in part of the neighbours' states, so its weight in the filled states can be too high.", "The remaining notes are on the crystal's structure and ground state.", "Nearly all the compounds of Cm and Fr from which the hull is built are copies of like elements' compounds, so a missing competing phase is likelier than usual.", "r²SCAN+rVV10 can choose the wrong magnetic order, or give one to a crystal that really has none."], "caution": "The crystal's structure or ground state is in some doubt; see the notes after the results.", "values": {"filled_shells": {"Cm 6d": {"electrons_per_atom": 1.5, "centre_eV": -2.2, "lower_mark_eV": -6.0, "upper_mark_eV": -1.2}, "Cm 5f": {"electrons_per_atom": 6.9, "centre_eV": -1.64, "lower_mark_eV": -2.7, "upper_mark_eV": -0.3}, "O 2p": {"electrons_per_atom": 5.1, "centre_eV": -1.48, "lower_mark_eV": -3.1, "upper_mark_eV": -0.7}}, "shares_within_0.3_eV_of_the_valence_band_top_percent": {"O 2p": 56, "Cm 5f": 35, "the rest": 9}, "shares_within_0.3_eV_of_the_conduction_band_bottom_percent": {"O 2p": 41, "Cm 5f": 37, "the rest": 21}, "shares_of_the_highest_filled_state_percent": {"O 2p": 60, "Cm 5f": 35, "the rest": 5}, "shares_of_the_lowest_empty_state_percent": {"O 2p": 8, "Cm 5f": 6, "the rest": 85}, "other_spins_edge_below_the_valence_band_top_eV": 0.7, "other_spins_edge_above_the_conduction_band_bottom_eV": 0.03, "top_and_bottom_have_opposite_spins": false}, "structure": {"cell": {"a": 7.268, "b": 7.275, "c": 10.545, "alpha": 90.04, "beta": 109.98, "gamma": 119.44}, "sites": [["Fr", "2i", 0.1264, 0.2282, 0.6925], ["Fr", "2i", 0.2076, 0.439, 0.3117], ["Fr", "2i", 0.3293, 0.6701, 0.0003], ["Fr", "2i", 0.4568, 0.8966, 0.6886], ["Cm", "1a", 0, 0, 0], ["O", "2i", 0.108, 0.7958, 0.1561], ["O", "2i", 0.1513, 0.9408, 0.8439], ["O", "2i", 0.3205, 0.2758, 0.1291]], "relaxed_in": "r²SCAN+rVV10", "starting_structure": "a guess, made by putting other elements into another crystal's structure, with its cell estimated from like compounds, by learned potentials and a fit to DFT's volumes"}, "ground_state": {"method": "r²SCAN+rVV10", "program": "our DFT code", "energy_above_hull_meV_per_atom": 41, "magnetic_order": "ferromagnetic", "kind_of_order_is_decided_in_this_method": false}, "notes_on_the_results": {"notes": ["The remaining notes are on the crystal's structure and ground state.", "The crystal's relaxation began in space group R-3 with 15 atoms in the primitive cell, and didn't keep that symmetry.", "The magnetic order is undecided, since the lowest states are too close to rank with confidence. The spins lie 7.3 Å or more apart and hardly couple, so they would be paramagnetic at all but the lowest temperatures.", "At its size, the gap in r²SCAN+rVV10 is typically 20 to 40% too narrow, by our tests, and can be under half the real one."]}, "run_times": {"this_property": ["Our DFT code, r²SCAN+rVV10 single point with density of states (15 atoms, 75 k-points, 540-point k-mesh for the density of states, spin-polarised): 20 min on 16 vCPUs (Intel Xeon)."]}}